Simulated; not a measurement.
{"formula": "La6Zn23Ge", "space_group": "Fm-3m", "property": "plasma frequency and Fermi velocity", "method": {"name": "r²SCAN", "program": "The DFT code and BoltzTraP2 26.3.1", "known_error": "In our tests on 28 metals, its plasma frequencies missed the measured ones by 13% in the median and were mostly too high, most of all in the magnets Fe and FeSn, at 1.7 and 2.6 times the measured."}, "notes": ["BoltzTraP2 interpolated the bands from 624 irreducible k-points. The sums over the Fermi surface are at 300 K, without spin–orbit coupling. The plasma frequency is Drude's, unscreened. All electrons are taken to have one mean free path λ, which isn't calculated. Correlations that make electrons heavier are left out."], "values": {"plasma_frequency_eV": 2.58, "rms_fermi_velocity_1e5_m_per_s": 3.51, "resistivity_times_mean_free_path_1e-16_ohm_m2": 28.2}, "structure": {"cell": {"a": 13.169}, "sites": [["La", "24e", 0.2763, 0, 0], ["Zn", "4a", 0, 0, 0], ["Zn", "24d", 0, 0.25, 0.25], ["Zn", "32f", 0.1303, 0.1303, 0.1303], ["Zn", "32f", 0.325, 0.325, 0.325], ["Ge", "4b", 0.5, 0.5, 0.5]], "relaxed_in": "r²SCAN", "starting_structure": "a guess, made by putting other elements into another crystal's structure, and relaxing or resizing it with learned potentials"}, "ground_state": {"method": "r²SCAN", "program": "dft", "energy_above_hull_meV_per_atom": 60, "magnetic_order": "none"}, "notes_on_the_results": {"notes": ["On their own k-mesh, these sums have 0.39 states per eV and atom at the Fermi level."]}, "run_times": {"this_property": ["r²SCAN single point with band energies, 11 runs (30 atoms, 5×5×5 k-mesh): from 19 s (bands at 10 k-points) to 3.0 min (bands at 320 k-points) on 16 vCPUs (Intel Xeon), summing to 20 min.", "BoltzTraP2, band interpolation and Boltzmann transport, 6 runs (30 atoms): from 3 s (7 bands, 10 irreducible k-points) to 11 s (10 bands, 624 irreducible k-points) on 4 vCPUs (AMD EPYC), summing to 30 s.", "Together these used 5.4 vCPU-hours."]}}